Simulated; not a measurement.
{"series": "Selective deposition: each precursor on a layer of toluidine [p-toluidine] on bare TiN(100)", "what_changes": "the precursor", "about": "These values are gathered from the members' own records, and the series may have further members that aren't given here. A pair of members is compared in the methods that have both. The methods disagree on it if two put it in opposite orders, each by more than any stated margin, and it's otherwise too close to tell if one is within that margin. Signs are counted likewise. A percentage is null where the mean size is within the margin. Agreement between methods doesn't show that they're right.", "quantities": [{"quantity": "the whole precursor's adsorption energy on the full layer, in eV", "methods_and_checks": ["Plane-wave PAW DFT on slabs in the DFT code. Learned potentials proposed the structures, r²SCAN+rVV10 converged them, and any other method is a single point on those. Energies have no zero-point terms. Each member has the fastest of its searched reactions, by transition-state theory at 250 °C and 10 Pa, so the sort can change along the series. A product can fall back until its by-product leaves, or until a further step uses it up, which is assumed to take a second. An H atom that splits off an arriving molecule on a metal is assumed not to return. The layer is one packing in a small periodic cell, on an ideal slab, and a missing molecule repeats in every cell. A real layer has a range of gaps, and boundaries and dirt, and can spread aside to make room. A co-reactant can also change it, as by hydrolysing a silane's remaining ligands. So these numbers don't say whether a real film grows. No barrier in a layer has been checked against a measurement. Forty cases on layers were searched again, from another seed and with twice the effort. In r²SCAN+rVV10, 76 bound states moved by 0.06 eV on average (5% of the binding), and three were lower by 0.2 to 0.9 eV. 126 reactions' tops moved by 0.15 eV (13% of their mean distance from the gas's level): 12 were lower by 0.2 to 1.3 eV, and 14 higher by 0.2 to 1.0. So the fastest rate at 250 °C moved over a hundredfold on 17 of 75 faces. Both searches share their potentials and their rules for sites, and can miss the same path. These are calculated steps on ideal slabs, and no forecast of whether or where a film grows, even where the methods agree. A rule that we built on such steps called 22 of 50 published cases of selective deposition rightly (44%), where always saying “no selectivity” gets 25."], "members": [{"member": "MoCl₅ [molybdenum pentachloride]", "note": "It's held by a transfer of charge, with no bond, and so this depends on its coverage.", "r²SCAN+rVV10": -1.34, "rev-vdW-DF2": -1.01, "optB88-vdW": -1.27}, {"member": "MoO₂Cl₂ [dichlorodioxomolybdenum]", "r²SCAN+rVV10": -0.52, "rev-vdW-DF2": -0.43, "optB88-vdW": -0.59}]}, {"quantity": "the energy of the fastest reaction's top on the full layer, from the reactants, in eV"}, {"quantity": "the whole precursor's adsorption energy on the layer with one molecule missing, in eV", "methods_and_checks": ["Plane-wave PAW DFT on slabs in the DFT code. Learned potentials proposed the structures, r²SCAN+rVV10 converged them, and any other method is a single point on those. Energies have no zero-point terms. Each member has the fastest of its searched reactions, by transition-state theory at 250 °C and 10 Pa, so the sort can change along the series. A product can fall back until its by-product leaves, or until a further step uses it up, which is assumed to take a second. An H atom that splits off an arriving molecule on a metal is assumed not to return. The layer is one packing in a small periodic cell, on an ideal slab, and a missing molecule repeats in every cell. A real layer has a range of gaps, and boundaries and dirt, and can spread aside to make room. A co-reactant can also change it, as by hydrolysing a silane's remaining ligands. So these numbers don't say whether a real film grows. No barrier in a layer has been checked against a measurement. Forty cases on layers were searched again, from another seed and with twice the effort. In r²SCAN+rVV10, 76 bound states moved by 0.06 eV on average (5% of the binding), and three were lower by 0.2 to 0.9 eV. 126 reactions' tops moved by 0.15 eV (13% of their mean distance from the gas's level): 12 were lower by 0.2 to 1.3 eV, and 14 higher by 0.2 to 1.0. So the fastest rate at 250 °C moved over a hundredfold on 17 of 75 faces. Both searches share their potentials and their rules for sites, and can miss the same path. These are calculated steps on ideal slabs, and no forecast of whether or where a film grows, even where the methods agree. A rule that we built on such steps called 22 of 50 published cases of selective deposition rightly (44%), where always saying “no selectivity” gets 25."], "members": [{"member": "MoCl₅ [molybdenum pentachloride]", "note": "It's held by a transfer of charge, with no bond, and so this depends on its coverage.", "r²SCAN+rVV10": -1.47, "rev-vdW-DF2": -1.1, "optB88-vdW": -1.36}, {"member": "MoO₂Cl₂ [dichlorodioxomolybdenum]", "note": "It binds more strongly beyond a barrier to its entry.", "r²SCAN+rVV10": -0.58, "rev-vdW-DF2": -0.48, "optB88-vdW": -0.65}]}, {"quantity": "the energy of the fastest reaction's top on the layer with one molecule missing, from the reactants, in eV"}]}